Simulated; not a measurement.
{"material": "Fm-3m LaS(100) on P6₃mc CdSe(10-10)", "family": "metals on semiconductors and insulators", "design": {"substrate": "CdSe", "film": "LaS", "fit": 1}, "method": "One abrupt interface between two stoichiometric slabs in vacuum, at 0 K, with the film strained to the substrate. Indices are on the axes of each space group's standard setting. Each crystal was relaxed beforehand in r²SCAN+rVV10 in VASP. The learned potential PET-MAD ranked its faces and endings, and with D3 chose the arrangement, and but for magnetic metals and some other magnets set the film's thinning and inner displacements and each slab's far face, which DFT holds as they are. r²SCAN+rVV10 in our DFT code (PAW, 480 eV, dipole correction) relaxed up to 6 Å on each side of the interface, and the same atoms of each slab alone, for up to three pairs of endings. The values are those of the pair with the highest work of separation less the cost of its two cuts, which is the potential's less what the bare slabs gain in DFT. Band edges are those of the unstrained bulk crystals in HSE06, plus any spin–orbit shift from r²SCAN in VASP, lined up by the atoms' potentials in each slab's middle, and followed to the interface along any field there.", "check_against_measurements": {"summary": "The barriers were compared with published measurements on 249 pairs, whatever face was measured and with a pair's two barriers related by its measured gap, and were 0.45 eV off for electrons and 0.53 for holes (root mean square), with the largest misses on wide gaps. Their differences between two substrates under one metal beat predicting none, though for electrons only narrowly without the gaps of over 5 eV, but those between two metals on one substrate didn't: they were 0.44 eV off against 0.38, though 70% of those measured at 0.2 eV or more had the right sign. The works were compared with those of 62 pairs, mostly from liquid drops on ceramics or glass and then raised by 28% (the median by which the solid metals' calculated surface energies exceed their liquids' measured surface tensions), and were 0.76 J/m² too high on average, most of all on nitrides, SiC and diamond, and their differences were worse than predicting none (1.04 against 0.54 J/m²). The dipole is unchecked. Where two metals' barriers were calculated to differ by 0.65 eV or more, the measured difference was typically a third of that, so a ranking of metals is the calculation's, and may not hold in real contacts. The 25 electron barriers that were calculated at 0.6 eV or less, with 1.5 eV or more for holes, were 0.5 eV too low on average. About a fifth of the library was added after this comparison: most of its magnets, ordered alloys and semimetals, every crystal of over 24 atoms, and those with Pr, Nd or a noble gas. Eleven electron barriers with those metals, seven of them Cr's, were then 0.77 eV off, or 0.43 without Cr on BN, which was 2.2 eV too low. Three more were stopped unfinished.", "properties": {"electron barrier": {"bar": "missed, with an error in a change of substrate of 0.63 eV, against a bar of 0.40 and 1.31 for predicting no change", "least_change_taken_as_resolved": "0.65 eV"}, "hole barrier": {"bar": "missed, with an error in a change of substrate of 0.80 eV, against a bar of 0.40 and 1.71 for predicting no change", "least_change_taken_as_resolved": "0.8 eV"}}, "failed": {"a barrier's change between two metals on one substrate": "an error of 0.44 eV, against a bar of 0.40 and 0.38 for predicting no change", "work of separation": "an error in a change of 1.04 J/m², against a bar of 0.45 and 0.54 for predicting no change"}}, "warnings": ["Nothing tests how far the two crystals would react in time, or whether this interface could be grown. Other faces, endings or oxygen contents can give very different values."], "caution": "Some of these results are doubtful; see the notes after them.", "substrate": {"formula": "CdSe", "space_group": "P6_3mc", "lattice_lengths_A": [4.328, 4.328, 7.049], "face": "(10-10)", "cells_in_the_ending": 1, "outer_planes_before_relaxing": "CdSe, CdSe at 1.2 Å", "on_the_relaxed_bare_face": "each element's outermost atom lies at a depth of 0.0 Å for Se and 0.8 Å for Cd", "hse06_gap_eV": 1.46, "r2scan_rvv10_gap_without_spin_orbit_coupling_eV": 1.08, "spin_orbit_coupling_included": true, "bare_ionisation_energy_eV": 6.23, "bare_electron_affinity_eV": 4.77}, "film": {"formula": "LaS", "space_group": "Fm-3m", "lattice_lengths_A": [5.866, 5.866, 5.866], "face": "(100)", "cells_in_the_ending": 1, "outer_planes_before_relaxing": "LaS, LaS at 2.9 Å", "on_the_relaxed_bare_face": "each element's outermost atom lies at a depth of 0.0 Å for S and 0.2 Å for La", "note": "The lattice lengths are the unstrained crystal's, and the bare levels the strained film's.", "bare_work_function_eV": 2.0}, "fit": "5 cells of LaS(100) on 3 of CdSe(10-10), with [011] along [1-210], in 91.5 Å² and 112 atoms; the film is strained by +4.4% and +2.0% in the plane and −1.1% along its normal", "values": {"electron_barrier_eV": -0.25, "hole_barrier_eV": 1.71, "work_of_separation_J_per_m2": 0.86, "shortest_distance_across_A": 2.99, "interface_dipole_eV": -2.52}, "standard_errors": {"electron_barrier_eV": 0.25, "hole_barrier_eV": 0.25, "interface_dipole_eV": 0.25}, "definitions": {"electron_barrier_eV": "The substrate's conduction edge less the Fermi level.", "hole_barrier_eV": "The Fermi level less the substrate's valence edge.", "work_of_separation_J_per_m2": "The energy to part the interface into two relaxed slabs, with the film still strained.", "shortest_distance_across_A": "The shortest distance between an atom of the substrate and one of the film.", "interface_dipole_eV": "How far joining raises the film's levels against the substrate's, from where a common vacuum level puts them.", "standard_errors": "Rough allowances for tied endings, a field in a slab, charge in r²SCAN's bands or a semimetal's gap on the k-mesh. They aren't statistical, and leave out the method's own error."}, "search": ["the learned potential PET-MAD, with D3's dispersion, relaxed 32 placings, and has a work of separation of 0.80 J/m² for this one", "CdSe ends, before relaxing and in one cell of its face, in CdSe, CdSe at 1.2 Å", "LaS ends, before relaxing and in one cell of its face, in LaS, LaS at 2.9 Å"], "other_endings": [], "bonding": "shortest distance across 2.99 Å (La–Se, the film's atom first); contacts within 1.17 times their covalent radii and 0.7 Å of both atoms' shortest: La–Se 5.5 per nm² at 2.99–3.55 Å, La–Cd 4.4 per nm² at 3.14–3.46 Å", "structure": {"cell_A": [[4.328, 0.0, 0.0], [0.0, 21.146, 0.0], [0.0, 0.0, 46.08]], "symbols": "Cd Se Cd Se Cd Se Cd Se Cd Se Cd Se Cd Se Cd Se Cd Se Cd Se Cd Se Cd Se Cd Se Cd Se Cd Se Cd Se Cd Se Cd Se Cd Se Cd Se Cd Se Cd Se Cd Se Cd Se Cd Se Cd Se Cd Se Cd Se Cd Se Cd Se Cd Se Cd Se Cd Se Cd Se Cd Se Cd Se La S La S La S La S La S La S La S La S La S La S La S La S La S La S La S La S La S La S La S La S", "substrate_atoms": 72, "positions_from_the_learned_potential_A": [[2.17, 6.54, 7.92], [2.16, 4.15, 7.09], [0.0, 3.52, 8.43], [0.0, 0.8, 8.55], [0.0, 7.0, 11.07], [4.33, 4.35, 10.99], [2.16, 3.52, 12.27], [2.16, 0.87, 12.27], [2.16, 7.05, 14.76], [2.16, 4.39, 14.76], [0.0, 3.52, 16.01], [0.0, 0.87, 16.01], [4.33, 7.05, 18.51], [4.33, 4.39, 18.51], [2.16, 3.52, 19.76], [2.16, 0.87, 19.76], [2.16, 7.05, 22.26], [2.16, 4.39, 22.26], [0.02, 3.44, 23.46], [0.03, 0.82, 23.59], [4.1, 6.68, 25.83], [3.26, 4.23, 25.8], [0.9, 3.56, 27.4], [2.53, 0.74, 27.49], [2.17, 13.58, 7.92], [2.16, 11.2, 7.09], [0.0, 10.57, 8.43], [0.0, 7.85, 8.55], [0.0, 14.05, 11.07], [4.33, 11.4, 10.99], [2.16, 10.57, 12.27], [2.16, 7.92, 12.27], [2.16, 14.1, 14.76], [2.16, 11.44, 14.76], [0.0, 10.57, 16.01], [0.0, 7.92, 16.01], [4.33, 14.1, 18.51], [4.33, 11.44, 18.51], [2.16, 10.57, 19.76], [2.16, 7.92, 19.76], [2.16, 14.1, 22.26], [2.16, 11.44, 22.26], [4.33, 10.61, 23.48], [4.32, 7.95, 23.54], [0.16, 14.26, 26.11], [4.26, 11.39, 26.09], [2.09, 10.0, 26.43], [1.94, 7.58, 27.2], [2.17, 20.63, 7.92], [2.16, 18.25, 7.09], [0.0, 17.62, 8.43], [0.0, 14.9, 8.55], [0.0, 21.1, 11.07], [4.33, 18.45, 10.99], [2.16, 17.62, 12.27], [2.16, 14.97, 12.27], [2.16, 21.14, 14.76], [2.16, 18.49, 14.76], [0.0, 17.62, 16.01], [0.0, 14.97, 16.01], [4.33, 21.14, 18.51], [4.33, 18.49, 18.51], [2.16, 17.62, 19.76], [2.16, 14.97, 19.76], [2.16, 21.14, 22.26], [2.16, 18.49, 22.26], [4.32, 17.6, 23.43], [0.01, 14.92, 23.59], [0.34, 21.11, 26.08], [0.37, 18.46, 25.85], [2.55, 18.16, 27.4], [2.33, 14.38, 27.6], [0.35, 18.3, 38.76], [2.51, 20.42, 38.99], [2.52, 20.42, 36.0], [0.35, 18.3, 35.99], [0.36, 18.29, 33.16], [2.53, 20.39, 33.04], [2.55, 20.28, 30.0], [0.36, 18.24, 30.32], [0.35, 14.07, 38.76], [2.51, 16.19, 38.99], [2.52, 16.19, 36.0], [0.35, 14.07, 35.99], [0.34, 14.07, 33.17], [2.51, 16.18, 33.04], [2.48, 16.2, 30.03], [0.29, 14.07, 30.34], [0.35, 9.84, 38.76], [2.51, 11.96, 38.99], [2.52, 11.96, 36.0], [0.35, 9.84, 35.99], [0.33, 9.88, 33.1], [2.49, 11.98, 32.95], [2.47, 12.14, 29.95], [0.29, 9.97, 30.1], [0.35, 5.61, 38.76], [2.51, 7.73, 38.99], [2.52, 7.73, 36.0], [0.35, 5.61, 35.99], [0.35, 5.62, 33.11], [2.49, 7.75, 33.03], [2.45, 7.78, 30.12], [0.28, 5.72, 30.22], [0.35, 1.38, 38.76], [2.51, 3.5, 38.99], [2.52, 3.5, 36.0], [0.35, 1.38, 35.99], [0.39, 1.37, 33.15], [2.54, 3.48, 32.95], [2.82, 3.27, 29.82], [0.47, 1.22, 30.35]], "relaxed_positions_A": [[2.17, 6.54, 7.92], [2.16, 4.15, 7.09], [0.0, 3.52, 8.43], [0.0, 0.8, 8.55], [0.0, 7.0, 11.07], [4.33, 4.35, 10.99], [2.16, 3.52, 12.27], [2.16, 0.87, 12.27], [2.16, 7.05, 14.76], [2.16, 4.39, 14.76], [0.0, 3.52, 16.01], [0.0, 0.87, 16.01], [4.33, 7.05, 18.51], [4.33, 4.39, 18.51], [2.16, 3.52, 19.76], [2.16, 0.87, 19.76], [2.16, 7.05, 22.26], [2.16, 4.39, 22.26], [0.03, 3.46, 23.51], [0.03, 0.82, 23.57], [4.11, 6.67, 25.87], [3.25, 4.23, 25.81], [0.87, 3.44, 27.41], [2.5, 0.76, 27.46], [2.17, 13.58, 7.92], [2.16, 11.2, 7.09], [0.0, 10.57, 8.43], [0.0, 7.85, 8.55], [0.0, 14.05, 11.07], [4.33, 11.4, 10.99], [2.16, 10.57, 12.27], [2.16, 7.92, 12.27], [2.16, 14.1, 14.76], [2.16, 11.44, 14.76], [0.0, 10.57, 16.01], [0.0, 7.92, 16.01], [4.33, 14.1, 18.51], [4.33, 11.44, 18.51], [2.16, 10.57, 19.76], [2.16, 7.92, 19.76], [2.16, 14.1, 22.26], [2.16, 11.44, 22.26], [4.33, 10.59, 23.5], [4.32, 7.93, 23.53], [0.16, 14.26, 26.13], [4.25, 11.41, 26.07], [2.08, 10.04, 26.49], [1.94, 7.59, 27.19], [2.17, 20.63, 7.92], [2.16, 18.25, 7.09], [0.0, 17.62, 8.43], [0.0, 14.9, 8.55], [0.0, 21.1, 11.07], [4.33, 18.45, 10.99], [2.16, 17.62, 12.27], [2.16, 14.97, 12.27], [2.16, 21.14, 14.76], [2.16, 18.49, 14.76], [0.0, 17.62, 16.01], [0.0, 14.97, 16.01], [4.33, 21.14, 18.51], [4.33, 18.49, 18.51], [2.16, 17.62, 19.76], [2.16, 14.97, 19.76], [2.16, 21.14, 22.26], [2.16, 18.49, 22.26], [4.31, 17.6, 23.45], [0.01, 14.91, 23.58], [0.31, 21.08, 26.09], [0.37, 18.43, 25.87], [2.55, 18.12, 27.44], [2.33, 14.4, 27.59], [0.36, 18.32, 38.77], [2.52, 20.43, 39.0], [2.53, 20.43, 36.01], [0.36, 18.32, 36.0], [0.36, 18.31, 33.17], [2.54, 20.41, 33.01], [2.54, 20.31, 29.99], [0.36, 18.27, 30.34], [0.36, 14.09, 38.77], [2.52, 16.2, 39.0], [2.53, 16.2, 36.01], [0.36, 14.09, 36.0], [0.35, 14.1, 33.19], [2.52, 16.2, 33.03], [2.49, 16.21, 30.06], [0.3, 14.12, 30.36], [0.36, 9.86, 38.77], [2.52, 11.97, 39.0], [2.53, 11.97, 36.01], [0.36, 9.86, 36.0], [0.35, 9.89, 33.12], [2.51, 11.99, 32.95], [2.49, 12.14, 30.02], [0.33, 9.97, 30.14], [0.36, 5.63, 38.77], [2.52, 7.74, 39.0], [2.53, 7.74, 36.01], [0.36, 5.63, 36.0], [0.38, 5.62, 33.12], [2.52, 7.77, 33.03], [2.51, 7.82, 30.13], [0.34, 5.72, 30.24], [0.36, 1.4, 38.77], [2.52, 3.51, 39.0], [2.53, 3.52, 36.01], [0.36, 1.4, 36.0], [0.39, 1.37, 33.16], [2.56, 3.5, 32.93], [2.79, 3.33, 29.9], [0.44, 1.24, 30.35]], "largest_force_eV_per_A": 0.021}, "notes_on_the_results": {"known_limit": "Against measurements of liquid metals on crystals with a gap, this method's works of separation did worse than predicting no change. They are those of ideal, clean faces, and can be many times the measured ones, above all on diamond, SiC and nitrides. ", "warnings": ["The Fermi level has reached r²SCAN's own conduction band, whose carriers hold it back, so the barriers are less sure. The edges are read just behind the relaxed atoms.", "A negative barrier's size isn't reliable, since the edges were corrected after the charge had settled, and the k-mesh misses the band's extremum. It means that there is little or no barrier, and that the other is about the gap.", "The joined cell has rearranged, moving an atom of Cd in CdSe by 1.3 Å, and another search could end elsewhere."]}, "run_times": ["structure search with the learned potential PET-MAD and D3 (112 atoms): 149 s on 16 vCPUs (AMD EPYC).", "r²SCAN+rVV10 potentials and edges of a bulk crystal in our DFT code (4 atoms): 6 s on 16 vCPUs (AMD EPYC).", "HSE06 band edges of a bulk crystal in our DFT code (4 atoms): 26 s on 16 vCPUs (Intel Xeon).", "r²SCAN+rVV10 relaxation of a slab in our DFT code, 3 runs (40 to 112 atoms): 35 to 468 s each on 16 vCPUs (AMD EPYC, Intel Xeon).", "r²SCAN+rVV10 single point of a slab in our DFT code, 3 runs (40 to 112 atoms): 62 to 235 s each on 16 vCPUs (AMD EPYC, Intel Xeon)."]}